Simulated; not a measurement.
{"formula": "Rb4Zr6BCl18", "space_group": "C2/m", "property": "orbital make-up of the electronic states", "method": {"name": "r²SCAN+rVV10, with Löwdin's projections of the states", "program": "our DFT code", "known_error": "In our tests on 61 crystals, our DFT code and VASP agreed within 0.05 eV on a centre and 1 point on a share nine times in ten, but another choice of orbitals often changes a share by 10 to 60% of itself, and typically moves a centre by 0.1 eV, or by 0.3 for an early metal's d and 0.7 for a metal's p."}, "notes": ["Our DFT code projects the states on free atoms' orbitals, made orthogonal by Löwdin's method, and our own script averages over energy, so counts and shares are approximate.", "A shell's centre is the mean energy of the middle 80% of its filled states, over all its element's atoms, and its marks are the means around their 10% and 90% points. Its count includes its share of the bonds, so a formally empty shell has one too.", "Energies are from the valence-band top, and states are counted down to −17 eV. A shell may have gaps between its marks, so its centre is a mean and needn't be a level. Weight in a distant band can pull a mark far out, and the centre too.", "The shares of the highest filled and the lowest empty state are means over any states that are degenerate with them. Those within 0.3 eV can differ, since a flatter band nearby can outweigh that state.", "The rest of the states lies in shells that aren't named, such as most elements' outer s, or in no orbital, as between the atoms. Most metals' empty p shells aren't projected on, so their neighbours' counts and shares take in part of that weight.", "These states are calculated without spin–orbit coupling, which would split Rb 4p.", "The remaining notes are on the crystal's structure and ground state.", "r²SCAN+rVV10 can choose the wrong magnetic order, or give one to a crystal that really has none."], "caution": "The crystal's structure or ground state is in some doubt; see the notes after the results.", "structure": {"cell": {"a": 10.712, "b": 16.841, "c": 9.7, "beta": 116.08}, "sites": [["Rb", "8j", 0.0974, 0.3407, 0.315], ["Zr", "4i", 0.1171, 0, 0.8438], ["Zr", "8j", 0.1484, 0.0993, 0.1531], ["B", "2a", 0, 0, 0], ["Cl", "4g", 0, 0.2164, 0], ["Cl", "4i", 0.2505, 0, 0.681], ["Cl", "4i", 0.3283, 0, 0.334], ["Cl", "8j", 0.0364, 0.1076, 0.3346], ["Cl", "8j", 0.1846, 0.2915, 0.6713], ["Cl", "8j", 0.2071, 0.3927, 0.9984]], "relaxed_in": "r²SCAN+rVV10", "starting_structure": "a guess, made by putting other elements into another crystal's structure, and relaxing or resizing it with learned potentials"}, "values": {"filled_shells": {"Rb 4p": {"electrons_per_atom": 6.0, "centre_eV": -10.87, "lower_mark_eV": -10.9, "upper_mark_eV": -10.8}, "Zr 4d": {"electrons_per_atom": 2.7, "centre_eV": null, "lower_mark_eV": null, "upper_mark_eV": -0.1}, "B 2p": {"electrons_per_atom": 2.6, "centre_eV": -2.08, "lower_mark_eV": -4.3, "upper_mark_eV": -1.8}, "Cl 3p": {"electrons_per_atom": 5.5, "centre_eV": -4.19, "lower_mark_eV": -5.5, "upper_mark_eV": -2.9}}, "shares_within_0.3_eV_of_the_valence_band_top_percent": {"Zr 4d": 84, "Cl 3p": 13, "the rest": 3}, "shares_within_0.3_eV_of_the_conduction_band_bottom_percent": {"Zr 4d": 85, "Cl 3p": 12, "the rest": 3}, "shares_of_the_highest_filled_state_percent": {"Zr 4d": 83, "Cl 3p": 14, "the rest": 3}, "shares_of_the_lowest_empty_state_percent": {"Zr 4d": 86, "Cl 3p": 11, "the rest": 3}, "other_spins_edge_below_the_valence_band_top_eV": 0.1, "other_spins_edge_above_the_conduction_band_bottom_eV": 1.07, "top_and_bottom_have_opposite_spins": false}, "ground_state": {"method": "r²SCAN+rVV10", "program": "our DFT code", "energy_above_hull_meV_per_atom": 12, "magnetic_order": "ferromagnetic", "kind_of_order_is_decided_in_this_method": false}, "notes_on_the_results": {"notes": ["Part of Zr 4d lies far down, among the s bands, which pull its lower mark down to −9.7 eV, and can pull its centre too, which comes out at −3.41 eV, so neither is given as a value.", "The highest energy at which Rb 4p holds most of the states is −10.71 eV, and the next band begins 3.60 eV above that.", "The remaining notes are on the crystal's structure and ground state.", "In r²SCAN+rVV10, a gap as narrow as this crystal's is often half the real one, or less."]}, "run_times": {"this_property": ["Our DFT code, r²SCAN+rVV10 single point with density of states (29 atoms, 4×4×4 k-mesh, 7×7×7 k-mesh for the density of states, spin-polarised): 6.0 min on 16 vCPUs (Intel Xeon)."]}}